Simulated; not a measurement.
{"formula": "NaCmI4", "space_group": "P-1", "property": "magnetic ground state among collinear orders", "method": {"name": "r²SCAN+rVV10", "program": "dft", "known_error": "On compounds of Ce, Yb and the actinides in our tests, it told rightly whether a magnet has a net moment or is an antiferromagnet in 29 of 41, and gave moments to 30 of 43 that have no magnetic order."}, "notes": ["The moments are spins alone, and a site's is that within a sphere whose radius is about 0.4 of its atom's shortest bond.", "The values with spin–orbit coupling rest on a further run, with no atom moved and the spins started along c. All the others leave it out.", "Nearly all the compounds of Cm from which the hull is built are copies of like elements' compounds, so a missing competing phase is likelier than usual.", "The gap of a halide in r²SCAN+rVV10 is typically 25 to 35% too narrow, by our tests.", "With spin–orbit coupling a gap in r²SCAN+rVV10 is usually too narrow, so it needn't be nearer the real one than the gap without."], "caution": "Some of these results are doubtful; see the notes after them.", "structure": {"cell": {"a": 7.399, "b": 7.727, "c": 7.999, "alpha": 91.46, "beta": 87.79, "gamma": 80.71}, "sites": [["Na", "2i", 0.2249, 0.162, 0.0648], ["Cm", "2i", 0.2062, 0.6943, 0.44], ["I", "2i", 0.0596, 0.5139, 0.7582], ["I", "2i", 0.0999, 0.0119, 0.7115], ["I", "2i", 0.4049, 0.7653, 0.116], ["I", "2i", 0.4245, 0.2975, 0.3883]], "relaxed_in": "r²SCAN+rVV10", "starting_structure": "a guess, made by putting other elements into another crystal's structure, with its cell estimated from like compounds, by learned potentials and a fit to DFT's volumes"}, "values": {"magnetic_order": "antiferromagnetic", "kind_of_order_is_decided_in_this_method": true, "net_moment_μB_per_formula_unit": 0.0, "site_moments_μB": {"Cm": [6.82, -6.82]}, "with_spin_orbit": {"sizes_of_spin_moments_μB": {"Cm": 6.67}}, "without_it_on_the_same_k_points": {"sizes_of_spin_moments_μB": {"Cm": 6.82}}, "list_of_orders": [{"order": "the ground state's order (spins opposed in all of the Cm–Cm pairs at 4.70 Å, all at 5.01 Å, none at 5.24 Å and none at 8.00 Å)", "energy_meV_per_magnetic_atom": -1.5}, {"order": "spins opposed in all of the Cm–Cm pairs at 4.70 Å, all at 5.01 Å, none at 5.24 Å and all at 8.00 Å", "energy_meV_per_magnetic_atom": -1.5}, {"order": "spins opposed in all of the Cm–Cm pairs at 4.70 Å, none at 5.01 Å, none at 5.24 Å and all at 8.00 Å", "energy_meV_per_magnetic_atom": -1.4}, {"order": "spins opposed in all of the Cm–Cm pairs at 4.70 Å, none at 5.01 Å, none at 5.24 Å and none at 8.00 Å", "energy_meV_per_magnetic_atom": -1.3}, {"order": "parallel spins", "energy_meV_per_magnetic_atom": 0}]}, "ground_state": {"method": "r²SCAN+rVV10", "program": "dft", "energy_above_hull_meV_per_atom": 37}, "notes_on_the_results": {"notes": ["By their coarse meshes of k-points, the list's energies can be several meV off.", "Spins are opposed in all of the Cm–Cm pairs at 4.70 Å and in all at 5.01 Å. The spins form (010) layers 3.0 to 4.7 Å apart, two up and two down.", "This is the lowest state found from 16 collinear starts. The list's distances and energies, per Cm, are from rougher runs with fewer k-points, on the structure relaxed from parallel spins. With the full k-points, and relaxed only where that promised a gain, this state lies 1.4 meV per Cm below parallel spins. Relaxing this order promised next to no gain, so its structure is the one to which the parallel start relaxed. The list leaves out further states, from −0.5 up.", "The ground state's band edges weren't searched for again with spin–orbit coupling, so its gap with that may be too wide."]}}